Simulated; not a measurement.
{"what": "One H atom of 5 eV hits a rearranged form of amorphous Si₃N₄ with F and NH, along the normal, as an ion from a plasma would", "aimed_at": "a point 0.1 Å from the highest Si atom", "series": "Other records change one of the energy, the projectile, the angle, the aim and the surface.", "method": "Born–Oppenheimer dynamics on r²SCAN forces from plane-wave PAW DFT in VASP, at a cutoff of 400 eV, with the PAW files Si_GW, N_GW_new, H_GW and F_GW_new, the Γ point, Gaussian smearing of 0.08 eV and no dipole correction. Our script moved the atoms by velocity Verlet, with a varying time step. The slab was relaxed in r²SCAN, to forces of 0.02 eV/Å, and starts at rest, with no thermal or zero-point motion. The H arrives as a neutral atom with 5 eV far from the surface, and stands for an ion that has been neutralised on its way in. It starts spin-polarised, and the total spin is free to change. The atoms at the slab's back are on weak springs, with friction and a mass of at least 16 daltons, so that they take up the shock as a deep solid would. Atoms over 6.1 Å to the side of the first contact have a weaker friction, which takes up what would have spread sideways, unless the projectile has touched them or they're off their sites. Spin-polarised states are tried as atoms come loose. They're also tried every 70 steps while a bond is broken. If a trial's state is lower, and the atom or group that gains the moment is loose, that gets the difference back as motion, having been pulled back by too high a state. Otherwise the difference is lost. Whatever comes clear of the slab is taken out of the cell, and its energy is corrected for the rest of its way by calculating it and the slab apart. The run ends 60 fs after the last atom had 1 eV or was on its way out, or at a limit of time or steps. It goes on for up to 510 fs after the hardest collision while a halogen, or a projectile heavier than He, is driven in and most of the energy is potential, since it may then rebound. If a bond has changed, an atom other than H is over 2 Å from its place, or the slab has gained or lost an atom, it's then relaxed with its back held, which is a sudden quench.", "surface": "The slab was cut from a glass that learned NEP potentials quenched from the melt, and that r²SCAN+rVV10 relaxed to zero stress. Its lower part is held, and the cut bonds there are capped with H. The learned PET-MAD-S 1.6 annealed both the glass and the slab's top, and r²SCAN+rVV10 then chose among several forms. This is one patch of 1.2 nm² of one glass, whose sites differ from each other and from other patches'. Its top has tetrahedra that share an edge, which may be unusually reactive. All that, and any count in its name, describes the surface as it was first made. A further search with nothing added, on learned potentials and then in DFT, found a rearranged form, which is the start here. Its energy against the first, in eV a cell, is -0.44 in r²SCAN+rVV10, -0.82 in RPBE and -0.46 in rev-vdW-DF2. Back bonds broken: 2 Si–N. New ones: 2 Si–N. Pairs of tetrahedra that share an edge, which may be unusually reactive: 6, against 5 at first. A real surface needn't have this form. For this impact it was repeated sideways, to 2 times the area. The cell is Si₆₂N₈₂F₁₀H₃₆, over 233 Å², and 8.8 Å thick. Here only 54 atoms count as its back, and the rest are free.", "known_errors": "This is one trajectory, and no yield or mean. The first collision changes smoothly with the aim and the energy, but what leaves and what damage stays can change wholly with a shift of a few tenths of an Å, as a real surface's vibrations would bring. The surface is undamaged, where one under a plasma is soon disordered. The electrons stay in their ground state, so an ion's neutralisation energy and any heating of the electrons are left out. Along the part of its path that lies no more than 1 Å outside the slab, Lindhard and Scharff's formula puts the projectile's loss to them at 0.9 eV (17% of its energy), which is only a rough guide for so slow an atom, and ignores the slab's gap, which should lessen it. The usual cells' sizes and frictions were tested with the learned potential NEP89 and a ZBL repulsion, on 780 impacts of Ar at 25 to 75 eV on 13 surfaces, against cells of about 800 to 1,500 atoms, which for the amorphous ones were wider but no deeper. The projectile's fate was the same in 97%, and the energy that it kept differed by a mean 0.4% of the impact's. Where either cell lost an atom off its top, both lost as many in about 70%. The counts of broken bonds differed by 28% of their mean. This sort of impact hasn't been checked against measurements.", "depths": "Depths count down from the host's top, which is the highest atom of its own elements in the slab at rest, outside any loose molecule, and are negative above that. Bonds are judged by distance.", "first_atoms_near_the_line_of_flight_in_r²SCAN": [{"atom": "F", "depth_Å": -0.63, "off_the_line_by_Å": 0.69, "bonded_to": "1 Si", "its_shortest_bond_Å": 1.59, "Bader_charge_e": -0.84}, {"atom": "Si", "depth_Å": 0.82, "off_the_line_by_Å": 0.1, "bonded_to": "3 N and 1 F", "its_shortest_bond_Å": 1.59, "Bader_charge_e": 3.11}, {"atom": "N", "depth_Å": 0.68, "off_the_line_by_Å": 1.72, "bonded_to": "3 Si", "its_shortest_bond_Å": 1.72, "Bader_charge_e": -2.3}, {"atom": "N", "depth_Å": 1.51, "off_the_line_by_Å": 1.53, "bonded_to": "3 Si", "its_shortest_bond_Å": 1.74, "Bader_charge_e": -2.3}], "outcome_in_r²SCAN": "The H is reflected, and keeps 3.37 eV (67.4% of its energy). Nothing else leaves within 116 fs. No bond is left broken or new.", "the_trajectory_in_r²SCAN": {"fs": 116, "steps": 199, "the_projectile's_greatest_depth_Å": -0.46, "its_closest_approaches_Å": {"F": 0.93, "H": 1.51, "N": 1.56, "Si": 1.76}, "what_came_clear": [{"what": "H", "through": "the top", "clear_after_fs": 55, "kinetic_energy_far_away_eV": 3.37, "degrees_from_the_normal": 67, "turned_by_degrees": 113, "cost_of_the_rest_of_its_way_when_taken_out_eV": 0.01}], "greatest_kinetic_energy_of_one_of_the_slab's_atoms_eV": {"Si": {"in_the_trajectory": 0.16, "from_a_head-on_collision_of_two_free_atoms": 0.67}, "N": {"in_the_trajectory": 0.07, "from_a_head-on_collision_of_two_free_atoms": 1.25}, "F": {"in_the_trajectory": 0.7, "from_a_head-on_collision_of_two_free_atoms": 0.96}, "H": {"in_the_trajectory": 0.05, "from_a_head-on_collision_of_two_free_atoms": 5.0}}, "where_the_energy_is_at_the_end_eV": {"the_motion_of_all_that_left": 3.37, "the_motion_of_all_that_stayed": 0.69, "potential_energy": 0.7, "taken_up_by_friction": 0.12, "lost_by_the_total's_error": 0.12}, "some_steps": {"columns": ["fs", "the projectile's depth, Å", "its kinetic energy, eV", "its nearest atom, Å", "the slab's kinetic energy, eV", "the potential energy, eV"], "rows": [[0.3, -3.41, 5.01, "F 2.86", 0.0, -0.01], [2.3, -2.78, 4.97, "F 2.25", 0.0, 0.03], [4.4, -2.15, 4.65, "F 1.67", 0.0, 0.35], [6.6, -1.53, 3.29, "F 1.16", 0.01, 1.69], [9.5, -0.98, 2.14, "F 1.06", 0.15, 2.7], [12.3, -0.7, 3.48, "F 1.61", 0.35, 1.15], [14.6, -0.55, 3.89, "N 1.57", 0.36, 0.72], [16.9, -0.48, 3.99, "N 1.70", 0.34, 0.63], [24.1, -0.52, 0.51, "F 0.93", 0.6, 3.85], [26.4, -0.61, 1.83, "F 1.18", 1.02, 2.09], [36.7, -1.33, 3.47, "H 2.54", 0.72, 0.73], [44.1, -1.92, 3.28, "H 1.52", 0.78, 0.83], [54.1, -2.9, 3.38, "H 2.94", 0.45, 1.04], [94.8, null, null, null, 0.67, 0.79]]}}, "the_hardest_collision": {"about": "The step with the greatest force on the projectile, before anything had left. Its potential energy counts from the slab at rest and the projectile far away, and is a single point in each method on r²SCAN's structures.", "fs": 24.1, "depth_Å": -0.52, "nearest_atom": "F", "distance_Å": 0.93, "r²SCAN_force_eV_per_Å": 8.8, "the_projectile's_kinetic_energy_eV": 0.51, "potential_energy_eV": {"r²SCAN": 3.85, "r²SCAN+rVV10": 3.78, "PBEsol": 3.44, "RPBE": 3.91}, "the_methods'_spread": "0.47 eV, which is 9% of the impact's energy"}, "starting_structure": {"about": "36 atoms at and beneath the first contact, relaxed in r²SCAN. All places are in Cartesian Å, with x and y from the aim, and z from the host's top. The line of flight crosses x = y = 0 at z = -0.82.", "cell": [[-10.136, 10.854, 0.0], [-11.321, -10.854, 0.0], [0.0, 0.0, 22.8]], "r²SCAN_gap_on_these_k-points_eV": 4.48, "atoms": ["H -0.74 -4.56 0.65", "F -0.57 0.39 0.63", "F 4.21 -1.26 0.61", "N -0.95 -3.81 0.00", "F 0.01 3.48 -0.33", "H -4.29 -0.76 -0.58", "N 0.83 -1.51 -0.68", "F -3.28 1.60 -0.72", "H -3.97 -2.93 -0.75", "Si -0.09 -0.03 -0.82", "Si 4.26 -1.42 -0.97", "Si 0.14 -3.04 -1.05", "N -4.80 -1.24 -1.32", "Si -2.01 -3.96 -1.37", "N 3.33 -2.83 -1.45", "N 0.87 1.25 -1.51", "H 3.93 2.52 -1.72", "N 3.14 -0.34 -1.73", "Si 0.15 2.81 -1.78", "N -1.55 -0.13 -1.82", "Si 2.08 -1.66 -1.86", "N 1.16 -4.24 -1.93", "Si -2.51 1.27 -2.09", "N -1.12 -2.73 -2.20", "N -1.48 2.64 -2.41", "Si 2.34 0.97 -2.44", "N 3.35 2.30 -2.53", "N 1.06 3.92 -2.77", "Si -4.30 -0.97 -2.95", "Si -1.52 -1.33 -3.12", "N -3.85 0.73 -3.13", "N 1.21 -1.76 -3.31", "N -3.04 -1.89 -3.71", "N 1.73 0.82 -4.09", "N -0.88 -0.31 -4.52", "Si 0.84 -0.61 -4.52"]}, "run_times": ["r²SCAN relaxation in VASP, 2 runs (190 atoms): 3,212 to 3,741 s each on 32 vCPUs (AMD EPYC, Intel Xeon).", "single points of a free atom or molecule in VASP, in several spin states (r²SCAN) (1 atoms): 30 s on 16 vCPUs (AMD EPYC).", "a leg of a r²SCAN trajectory in VASP, 5 runs (191 atoms): 3,410 to 7,669 s each on 32 vCPUs (AMD EPYC, Intel Xeon).", "single points in VASP (r²SCAN, r²SCAN+rVV10, PBEsol, RPBE), 2 runs (190 to 191 atoms): 456 to 1,173 s each on 32 vCPUs (AMD EPYC, Intel Xeon).", "single points of a free atom or molecule in VASP, in several spin states (r²SCAN, r²SCAN+rVV10, PBEsol, RPBE) (1 atoms): 65 s on 16 vCPUs (AMD EPYC).", "r²SCAN single point in VASP, with Bader's charges by critic2 (190 atoms): 361 s on 32 vCPUs (AMD EPYC)."]}